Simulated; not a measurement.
{"formula": "HfIr4Sn6", "space_group": "I-42m", "property": "plasma frequency and Fermi velocity", "method": {"name": "r²SCAN", "program": "The DFT code and BoltzTraP2 26.3.1", "known_error": "In our tests on 28 metals, its plasma frequencies missed the measured ones by 13% in the median and were mostly too high, most of all in the magnets Fe and FeSn, at 1.7 and 2.6 times the measured."}, "notes": ["BoltzTraP2 interpolated the bands from 102 irreducible k-points. The sums over the Fermi surface are at 300 K, without spin–orbit coupling. The plasma frequency is Drude's, unscreened. All electrons are taken to have one mean free path λ, which isn't calculated. Correlations that make electrons heavier are left out."], "values": {"plasma_frequency_eV": 2.85, "rms_fermi_velocity_1e5_m_per_s": 4.48, "resistivity_times_mean_free_path_1e-16_ohm_m2": 28.2, "lowest_plasma_frequency_eV": 2.42, "highest_plasma_frequency_eV": 3.55, "resistivity_times_mean_free_path_along_best_axis_1e-16_ohm_m2": 19.5, "resistivity_times_mean_free_path_along_worst_axis_1e-16_ohm_m2": 36.2}, "structure": {"cell": {"a": 6.924, "c": 9.655}, "sites": [["Hf", "2a", 0, 0, 0], ["Ir", "8i", 0.197, 0.197, 0.4294], ["Sn", "4c", 0, 0.5, 0], ["Sn", "8i", 0.1508, 0.1508, 0.7102]], "relaxed_in": "r²SCAN", "starting_structure": "a guess, made by putting other elements into a known structure and scaling its cell"}, "ground_state": {"method": "r²SCAN", "program": "dft", "energy_above_hull_meV_per_atom": 191, "magnetic_order": "none"}, "notes_on_the_results": {"notes": ["The plasma frequency is 2.42 eV in the ab plane and 3.55 along c, with a root mean square of 2.85. On their own k-mesh, these sums have 0.33 states per eV and atom at the Fermi level.", "The resistivity times λ is 36.2 × 10⁻¹⁶ Ω m² in the ab plane and 19.5 along c, with a harmonic mean of 28.2."]}, "run_times": {"this_property": ["r²SCAN single point with band energies (11 atoms, 192 k-points, bands at 40 k-points): 30 s on 4 vCPUs (AMD EPYC).", "r²SCAN single point with band energies, 2 runs (11 atoms, 192 k-points): 17 s (bands at 102 k-points) and 42 s (bands at 320 k-points) on 16 vCPUs (AMD EPYC).", "BoltzTraP2, band interpolation and Boltzmann transport, 2 runs (11 atoms, 4 bands): 3 s (40 irreducible k-points) and 3 s (102 irreducible k-points) on 4 vCPUs (Intel Xeon).", "Together these used 18 vCPU-minutes."]}}